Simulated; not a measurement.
{"film": "amorphous InGaZnO₄ of low density (5.24 g/cm³)", "defect": "an oxygen vacancy", "series": "Oxygen vacancies in amorphous InGaZnO₄ of low density (5.24 g/cm³), from site to site", "method": "Plane-wave PAW DFT in our DFT code, at the one k-point (¼, ¼, ¼) and at the film's own fixed lattice. r²SCAN found the structures, with the middle of a smooth cutoff at 330 eV in the searches and then at 540 eV. HSE06, DD-PBE0 and HISS are single points at those structures, at 510 eV. DD-PBE0 has 1/ε∞ = 0.307 of exact exchange, by the film's calculated ε∞, and HISS is a double range-separated hybrid. An even number of electrons was relaxed without spin, and then tested for a lower magnetic state in r²SCAN, but in the hybrids only at saddles with a narrow gap. \"HSE06, relaxed\" is no single point, but has each structure converged again in HSE06. At each charge DFT relaxed starting structures about the site, and for a full shell that stayed there a learned potential proposed more. The lowest form at the site was taken, which needn't be the lowest in the cell. Where hops were searched, it then settled, step by step, into any lower minimum that it reaches with its electrons kept, either over less than 0.2 eV or, if that minimum is no hop away, by a way no higher than its lowest hop. Values are for the settled form unless they say otherwise. A vacancy lies at that O site of the perfect film which is left over when all O are matched to those by the least movement, so it can move while trapped electrons stay on some of the same metals. An ionised one often settles at another site, and its main level then includes that move. Annealing, which wasn't done, would let an ionised one find lower sites and the glass close up further about it, and so raise its levels. A hop moves an O or H by over 1.5 Å to another site, or changes what an H is bonded to. It keeps any trapped electrons at every minimum and saddle on its way, and in r²SCAN has a barrier back of at least 0.15 eV. Its barrier is r²SCAN's highest saddle over the start, with no zero-point energy or correction for images. Where it has several, those within 0.1 eV of that one were tested too, and some lower ones, as where its prefactor is large. Its rate adds the waiting time over any of them that lengthens the wait by a quarter or more in some method. An untested one may still be the slowest. A rate is along that one way, and counts no time in any minimum but the start. A hop's end may fall further. A single hop may be undone, so these aren't the activation energies of diffusion. Climbing-image nudged elastic bands (NEBs) ran towards the likeliest neighbouring minima. A saddle was sought at each hump, and any that converged was relaxed down both sides, until saddles, or NEBs with no hump, joined the two ends, or a few rounds had run. The lowest hops found are given, with each sort of end in turn. Rates are from harmonic transition-state theory with quantum modes and no thermal expansion, times Skodje and Truhlar's tunnelling factor for a parabolic barrier. A prefactor is one saddle's rate divided by exp(−barrier/kT), so it includes the zero-point energy, which the barrier leaves out. Every method's rate has r²SCAN's prefactor, in which any other mode within 15 cm⁻¹ of zero counts as 15. The modes are the whole cell's, at the lower cutoff. Structures and charges are r²SCAN's. In, Ga and Zn count as bonded to O within 2.65, 2.35 and 2.5 Å, and to H within 2.45, 2.2 and 2.25. A bond to O is broken or made if it passes that by 0.15 Å on both sides. Coordinates are in Å from the O, the vacant site, the H or the middle of two H.", "film's_making": "The film is modelled by 8 cubic, periodic and stoichiometric cells of 168 atoms, with no surface and no hydrogen of their own. A learned potential cooled each from a melt, at 10 K/ps from 1,900 to 700 K, in a swollen box that it then released, which left it less dense, with wider voids. r²SCAN relaxed the cells to zero pressure, though a cube keeps a shear stress of about 1 GPa, and aged them: it put a vacancy (neutral, and +2) or a proton at each O, or a hydride beside each metal atom, relaxed, undid that and relaxed again, and kept any form that was over 0.04 eV lower with no O–O or metal–metal bond. A wider search can still find lower ones. A sputtered or ALD film isn't made so, and its structure may differ.", "known_errors": "At 34 sites r²SCAN's search was repeated with twice the effort and another seed. Of their 50 lowest barriers, 37 stayed within 0.05 eV. The rest moved by a median of 24%, and three several-fold, mostly as the defect began in another form. At the full cutoff and with opposite finite differences, 12 hops' r²SCAN prefactors moved by 0.08 of a decade (root mean square; 20%), but the harmonic approximation itself wasn't tested. Converged again in cells eight times as large, in r²SCAN at the lower cutoff, 61 barriers moved by 0.10 eV (root mean square; 12% of their mean), and most where the defect rearranges the film widely. Nine more had saddles whose filled level lay over r²SCAN's conduction edge or within 0.3 eV of it, and at least four of those ionised. Even with their electrons kept at the defect, the nine fell by 25% on average (17% in HSE06 at those structures), and two by over 75%. At the same structures, 31 r²SCAN barriers differed in VASP by 0.05 eV (root mean square; 6%). Against the RPA at the same structures, 36 barriers of defects with H were on average 12% lower in r²SCAN, and 7 to 8% in HSE06 and DD-PBE0, while HISS's scattered by 12%. For 24 of bare vacancies, the root mean square difference was 5% in HSE06 and DD-PBE0, 10% in r²SCAN and 14% in HISS. ", "lab_check": "We found no measured barrier or rate that is known to be this defect's, so these values are unchecked. Models of films' anneals and transistors' drift that were built on like calculations have missed their tests against measurements.", "cell": {"atoms": "In24 Ga24 Zn24 O96", "side_Å": 13.43, "film's_density_g/cm³": 5.24}, "site": "cell 1, site 167 (InGaZn), an O that was chosen at random, apart from its cell's others", "charges": [{"charge": "+2", "start": {"vacant_O_site_in_the_perfect_film": {"its_metals_(and_how_many_O_each_has)": "Ga at 1.91 Å (4 O), Zn at 1.95 Å (4 O), In at 2.17 Å (5 O)", "Bader_charge_e": -1.29, "electron's_potential_energy_over_the_mean_at_O_eV": -0.35}}, "search": "11 relaxations at neighbouring places, 27 NEBs and 27 saddles", "hops": [{"hop": "the vacancy moves", "saddles_on_the_way": 1, "film's_change": {"furthest_move": "O by 1.82 Å", "move_over_0.5_Å": "6 O, 3 Ga and 1 In", "bonds_broken": "2 Ga–O and 1 Zn–O", "bonds_made": "1 In–O and 3 Ga–O"}, "saddle": {"its_unstable_mode_moves_most": "O", "moving_O's_metals": "Ga at 1.89 Å (4 O), In at 2.16 Å (5 O), Ga at 2.30 Å (4 O)", "atoms_within_3.5_Å_of_the_moving_O_xyz": "O 0.00 0.00 0.00; Ga 0.75 0.33 1.71; In 1.15 0.20 -1.82; Ga -1.80 1.37 -0.39; In -0.81 -2.48 -0.59; O 0.06 -1.67 -2.28; O -0.52 -0.29 2.82; O 1.42 2.01 1.79; O -3.10 0.03 -0.23; O -1.79 2.25 1.20; O -1.83 0.20 -2.51; O 2.53 1.71 -1.13", "imaginary_wavenumber_cm⁻¹": 86}, "end": {"metals_about_the_emptied_site": "InGa2"}, "end_over_the_start_eV": {"r²SCAN": -0.07, "HSE06": 0.01, "DD-PBE0": 0.05, "HISS": 0.08, "HSE06, relaxed": 0.02}, "barrier_eV": {"r²SCAN": 0.66, "HSE06": 0.82, "DD-PBE0": 0.91, "HISS": 1.02, "HSE06, relaxed": 0.82}, "barrier's_range_across_methods": {"eV": 0.36, "percent_of_their_mean": 42}, "zero-point_change_eV": -0.07, "rates": {"100 °C": {"prefactor_THz": 66.0, "log10_of_the_rate_per_second": {"r²SCAN": 4.9, "HSE06": 2.7, "DD-PBE0": 1.6, "HISS": 0.0, "HSE06, relaxed": 2.7}, "range_in_decades": 4.9}, "250 °C": {"prefactor_THz": 51.0, "log10_of_the_rate_per_second": {"r²SCAN": 7.3, "HSE06": 5.8, "DD-PBE0": 5.0, "HISS": 3.9, "HSE06, relaxed": 5.8}, "range_in_decades": 3.5}, "400 °C": {"prefactor_THz": 46.0, "log10_of_the_rate_per_second": {"r²SCAN": 8.7, "HSE06": 7.5, "DD-PBE0": 6.9, "HISS": 6.0, "HSE06, relaxed": 7.5}, "range_in_decades": 2.7}}}, {"hop": "the vacancy moves", "saddles_on_the_way": 1, "at_the_highest": "a rearrangement on the way", "film's_change": {"furthest_move": "O by 2.05 Å", "move_over_0.5_Å": "5 O, 3 Zn, 1 Ga and 1 In", "bonds_broken": "2 Ga–O and 2 Zn–O", "bonds_made": "1 In–O and 3 Zn–O"}, "saddle": {"its_unstable_mode_moves_most": "Zn", "moving_O's_metals": "Zn at 1.94 Å (4 O), In at 2.01 Å (4 O), Zn at 2.03 Å (4 O)", "atoms_within_3.5_Å_of_the_moving_O_xyz": "O 0.00 0.00 0.00; Zn -0.81 0.76 1.59; In -0.71 0.27 -1.86; Zn 1.85 0.29 0.79; O 0.77 0.00 2.57; Zn -0.82 -2.57 -0.35; O -0.61 -1.81 -2.19; O -0.86 2.71 1.48; O 3.31 -0.76 0.15; O 1.95 -0.89 -2.67; O -2.58 0.25 2.25", "imaginary_wavenumber_cm⁻¹": 69}, "end": {"metals_about_the_emptied_site": "InGaZn2"}, "end_over_the_start_eV": {"r²SCAN": 0.38, "HSE06": 0.35, "DD-PBE0": 0.37, "HISS": 0.35, "HSE06, relaxed": 0.36}, "barrier_eV": {"r²SCAN": 0.73, "HSE06": 0.72, "DD-PBE0": 0.73, "HISS": 0.72, "HSE06, relaxed": 0.72}, "barrier's_range_across_methods": {"eV": 0.02, "percent_of_their_mean": 2}, "zero-point_change_eV": -0.02, "rates": {"100 °C": {"prefactor_THz": 21.0, "log10_of_the_rate_per_second": {"r²SCAN": 3.5, "HSE06": 3.6, "DD-PBE0": 3.4, "HISS": 3.6, "HSE06, relaxed": 3.6}, "range_in_decades": 0.2}, "250 °C": {"prefactor_THz": 22.0, "log10_of_the_rate_per_second": {"r²SCAN": 6.3, "HSE06": 6.4, "DD-PBE0": 6.3, "HISS": 6.4, "HSE06, relaxed": 6.4}, "range_in_decades": 0.2}, "400 °C": {"prefactor_THz": 23.0, "log10_of_the_rate_per_second": {"r²SCAN": 7.9, "HSE06": 8.0, "DD-PBE0": 7.9, "HISS": 7.9, "HSE06, relaxed": 8.0}, "range_in_decades": 0.1}}}, {"hop": "the vacancy moves", "saddles_on_the_way": 4, "at_the_highest": "a rearrangement on the way", "film's_change": {"furthest_move": "O by 3.28 Å", "move_over_0.5_Å": "7 O, 3 Zn, 1 Ga and 1 In", "bonds_broken": "5 In–O, 3 Ga–O and 1 Zn–O", "bonds_made": "3 In–O, 2 Ga–O and 3 Zn–O"}, "saddle": {"its_unstable_mode_moves_most": "O", "moving_O's_metals": "Zn at 1.91 Å (4 O), In at 2.00 Å (5 O)", "atoms_within_3.5_Å_of_the_moving_O_xyz": "O 0.00 0.00 0.00; Zn 0.46 -1.48 1.12; In -0.46 0.81 -1.77; Zn -2.51 0.96 0.79; O 0.26 -0.41 2.81; Ga -2.29 -1.67 -0.59; O -1.93 2.09 -0.70; In 2.19 1.95 0.32; O -1.26 -2.62 0.62; O 0.67 2.78 -0.99; O -1.78 -1.02 -2.37; Ga -0.09 1.38 2.98; O 0.87 2.59 1.87; In -0.71 3.24 0.62; O -3.31 -0.72 0.54; O -1.74 1.95 2.28; O 3.42 0.51 -0.47", "imaginary_wavenumber_cm⁻¹": 140}, "end": {"metals_about_the_emptied_site": "InGaZn"}, "end_over_the_start_eV": {"r²SCAN": -0.52, "HSE06": -0.53, "DD-PBE0": -0.57, "HISS": -0.66, "HSE06, relaxed": -0.52}, "barrier_eV": {"r²SCAN": 0.91, "HSE06": 1.02, "DD-PBE0": 1.09, "HISS": 1.19, "HSE06, relaxed": 1.01}, "barrier's_range_across_methods": {"eV": 0.28, "percent_of_their_mean": 27}, "zero-point_change_eV": -0.05, "rates": {"100 °C": {"prefactor_THz": 88.0, "log10_of_the_rate_per_second": {"r²SCAN": 1.7, "HSE06": 0.2, "DD-PBE0": -0.7, "HISS": -2.1, "HSE06, relaxed": 0.3}, "range_in_decades": 3.8}, "250 °C": {"prefactor_THz": 74.0, "log10_of_the_rate_per_second": {"r²SCAN": 5.1, "HSE06": 4.0, "DD-PBE0": 3.4, "HISS": 2.4, "HSE06, relaxed": 4.1}, "range_in_decades": 2.7}, "400 °C": {"prefactor_THz": 68.0, "log10_of_the_rate_per_second": {"r²SCAN": 7.1, "HSE06": 6.2, "DD-PBE0": 5.7, "HISS": 5.0, "HSE06, relaxed": 6.3}, "range_in_decades": 2.1}}}]}, {"charge": "0", "start": {"vacant_O_site_in_the_perfect_film": {"its_metals_(and_how_many_O_each_has)": "Ga at 1.91 Å (4 O), Zn at 1.95 Å (4 O), In at 2.17 Å (5 O)", "Bader_charge_e": -1.29, "electron's_potential_energy_over_the_mean_at_O_eV": -0.35}, "trapped_electrons": {"of_the_highest_filled_level": "Zn with 2 O has 22% (and gains 0.47 e), Ga with 3 O has 21% (and gains 0.66 e)", "closest_of_those_metals": "Zn–Ga at 2.51 Å, against 3.16 in the perfect film"}}, "search": "12 relaxations at neighbouring places, 35 NEBs and 42 saddles", "ionising": "It can give electrons to the conduction band. In r²SCAN the lowest such way found has its top 0.17 eV over the start. That is only an upper bound, and has no rate, since the band lies well over its true edge at this k-point. That way is lower than any hop that was found at this charge, so in r²SCAN it would probably ionise first.", "hops": [{"hop": "the vacancy moves", "saddles_on_the_way": 4, "at_the_highest": "a rearrangement on the way", "film's_change": {"furthest_move": "O by 2.76 Å", "move_over_0.5_Å": "8 O, 2 Zn and 3 In", "bonds_broken": "2 In–O, 3 Ga–O and 1 Zn–O", "bonds_made": "1 In–O, 4 Ga–O and 3 Zn–O"}, "saddle": {"its_unstable_mode_moves_most": "Zn", "moving_O's_metals": "Ga at 1.86 Å (4 O), In at 2.15 Å (5 O), Ga at 2.20 Å (4 O), Zn at 2.31 Å (3 O)", "atoms_within_3.5_Å_of_the_moving_O_xyz": "O 0.00 0.00 0.00; Ga -0.59 -0.85 1.55; In 1.27 1.66 0.50; Ga -1.62 0.65 -1.34; Zn -0.39 -1.84 -1.34; O -1.29 -2.36 0.69; O -0.95 2.38 -1.11; O -2.94 0.22 -0.14; O -1.58 0.06 2.80; O -0.28 2.88 1.51; O 2.23 1.00 2.21; O 0.52 -1.70 2.77; O 2.04 2.37 -1.28; Zn -3.03 -1.74 0.07", "imaginary_wavenumber_cm⁻¹": 59}, "end": {"trapped_electrons": {"of_the_highest_filled_level": "In with 4 O has 27% (and gains 0.82 e), Zn with 3 O has 14% (and gains 0.27 e)", "closest_of_those_metals": "In–Zn at 2.74 Å, against 3.74 in the perfect film"}, "metals_about_the_emptied_site": "In3"}, "end_over_the_start_eV": {"r²SCAN": -0.31, "HSE06": -0.27, "DD-PBE0": -0.2, "HISS": -0.08, "HSE06, relaxed": -0.29}, "barrier_eV": {"r²SCAN": 0.66, "HSE06": 0.78, "DD-PBE0": 0.83, "HISS": 0.99, "HSE06, relaxed": 0.8}, "barrier's_range_across_methods": {"eV": 0.34, "percent_of_their_mean": 41}, "zero-point_change_eV": -0.04, "other_saddles_that_slow_it": [{"over_r²SCAN's_highest_eV": {"r²SCAN": -0.02, "HSE06": -0.03, "DD-PBE0": -0.04, "HISS": -0.06}, "imaginary_wavenumber_cm⁻¹": 84, "zero-point_change_eV": -0.04, "prefactor_THz": {"100 °C": 5.8, "250 °C": 4.9, "400 °C": 4.5}}], "rates": {"100 °C": {"prefactor_THz": 3.2, "log10_of_the_rate_per_second": {"r²SCAN": 3.5, "HSE06": 1.9, "DD-PBE0": 1.2, "HISS": -0.9, "HSE06, relaxed": 1.6}, "range_in_decades": 4.5}, "250 °C": {"prefactor_THz": 2.7, "log10_of_the_rate_per_second": {"r²SCAN": 6.0, "HSE06": 4.8, "DD-PBE0": 4.3, "HISS": 2.8, "HSE06, relaxed": 4.6}, "range_in_decades": 3.2}, "400 °C": {"prefactor_THz": 2.5, "log10_of_the_rate_per_second": {"r²SCAN": 7.3, "HSE06": 6.4, "DD-PBE0": 6.1, "HISS": 4.9, "HSE06, relaxed": 6.3}, "range_in_decades": 2.5}}, "notes": ["Its rates count the other saddle given too, while the barrier and the prefactor beside them are those of r²SCAN's highest alone. A height over it is from single points at both saddles, as the search left them, with spin tested only at a narrow gap. Relaxed HSE06 takes HSE06's."]}]}], "note_on_the_runs": "A run of rough relaxations has up to four, with the time of all and the steps of the longest.", "run_times": ["rough r²SCAN relaxations of a search, in our DFT code, 6 runs (167 atoms): 270 to 525 s each on 8 vCPUs (AMD EPYC).", "rough r²SCAN bands, with their saddles and descents, in our DFT code, 62 runs (167 atoms): 97 to 1,651 s each on 8 vCPUs (AMD EPYC, Intel Xeon).", "r²SCAN saddle search and single point, in our DFT code, 5 runs (167 atoms): 321 to 700 s each on 8 vCPUs (AMD EPYC).", "single points in HSE06, DD-PBE0, HISS, with the search for lower states, in our DFT code, 8 runs (167 atoms): 38 to 65 s each on one H200.", "HSE06 saddle search and single point, in our DFT code, 4 runs (167 atoms): 31 to 37 s each on one H200.", "r²SCAN relaxation and single point, in our DFT code, 4 runs (167 atoms): 212 to 351 s each on 8 vCPUs (AMD EPYC).", "HSE06 relaxation and single point, in our DFT code, 4 runs (167 atoms): 21 to 27 s each on one H200.", "the whole cell's rough r²SCAN force constants, by finite differences, in our DFT code, 6 runs (167 atoms): 155 to 208 s each on one H200.", "the whole cell's rough r²SCAN force constants, by finite differences, in our DFT code (167 atoms): 187 s on one H100.", "single points in r²SCAN, HSE06, DD-PBE0, HISS, with the search for lower states, in our DFT code, 2 runs (167 atoms): 43 to 46 s each on one H100."]}